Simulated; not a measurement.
{"series": "Thermal ALD on Al₃Sc(111) from ScCl3", "what_changes": "the co-reactant", "about": "These values are gathered from the members' own records, and the series may have further members that aren't given here. A pair of members is compared in the methods that have both. The methods disagree on it if two put it in opposite orders, each by more than any stated margin, and it's otherwise too close to tell if one is within that margin. Signs are counted likewise. A percentage is null where the mean size is within the margin. Agreement between methods doesn't show that they're right.", "quantities": [{"quantity": "the width of the film's window of self-limited growth up to 400 °C, in K (25 for each temperature in it)", "methods_and_checks": ["Our own mean-field simulations of thermal ALD on one face of the film, every 25 °C from 50 to 650 °C, with rate constants from plane-wave DFT: rev-vdW-DF2's structures and vibrations, and each functional's single points. Doses are 10 Pa of the precursor for 2 s and 100 Pa of each co-reactant for 10 s. optB88-vdW is close kin to rev-vdW-DF2, and RPBE has no dispersion, which can give a molecule a false barrier to landing. The model has only the film's own surface and buries free carbon only where a quantity says so, so it can miss the decomposition that ends a real window. It assumes that by-products never return, so that an uphill cycle can run, that a dose of Si or B limits itself, and that just one layer of a compound film can react in a cycle, and mixes freely. It also assumes that H and a co-reactant's own species don't crowd the precursor's, though in DFT's layers they do. Many windows rest on that, so a note gives rev-vdW-DF2's value with shared crowding where it differs. Each cycle has its own list of steps, whose choice can change a carbon-bearing precursor's growth hundreds of times, and decide whether there is any. A full layer can jam, since a step's products need their whole size in it, which can give a false lack of growth. Growth can be very sensitive to those sizes: making one residue 7% smaller cut one cycle's a hundredfold, and giving fragments that differ only in H their own sizes, in place of one, moved some onsets by over 200 K, in several functionals alike. Growth counts as the film's where it's near its composition, the precursor doesn't go on depositing with its residues, and no one foreign solid stays favoured, with over one atom a nm² of its foreign elements on the face, through all the doses (in unlimited growth, the precursor's) of the last cycle, or of most of the last ones where they swing. One usually is after some dose, so a real film may be impure. Growth doesn't count as self-limited where a longer dose of the precursor, or of a co-reactant with Al or Zn, was found to raise the deposit steeply, to several layers. All four functionals put every checked deposition from a halide, a carbonyl or RuO4 too far uphill, by about half of its enthalpy's mean size, so a lack of growth, or etching, may be false even where they agree. This model missed our pass mark against published processes (70% of each outcome right, and temperatures within 50 K, better than guessing their median and 75% in order). So did an earlier version, whose cases guided its changes. It ran at its own doses, on flat faces, and is fitted to no case, but wasn't built blind to any. Growth counted, self-limited or not, at any temperature that the paper tried, unless one foreign solid stayed favoured. The figures are rev-vdW-DF2's. Its new cases are too few for a pass. Of 6 processes that grew the metal, it grew it in 3, but all of those are just old cases with one more dose. In 6 that grew an oxide or a nitride, it grew no metal, but nothing else either. For 7 precursors, its temperatures of decomposition were a mean 219 K from the published ones (42% of the absolute temperature; +162 K with its sign), or 120 K (23%; +40 K) if their carbon can become graphite, against 85 K for guessing their median. Many of the published ones are only upper bounds, and one is disputed. On the old cases, which are no test of the changes, it grew the metal in 19 of the 24 that did (RPBE in 4, and rev-vdW-DF2 in 2 if every adsorbate crowds every other), and wrongly in 3 of the 11 that didn't. It was off by 78 K (16%; +58 K) in 18 lowest reported temperatures of growth, against 47 K for guessing, and by 267 K (50%; +255 K) in 8 of decomposition, or 126 K (24%; +37 K) with graphite, against 86 K. Temperatures outside 50 to 650 °C count as those ends, and without graphite 9 of the 15 precursors didn't decompose below 650 °C. Most of the processes that grew the metal burn the ligands of Ru, Rh or Ir, and none confirms the model's growth from a chloride, or of a silicide or an aluminide. The model also missed our pass mark on published processes for Co, Cu, Ni, Pt, W and four nitrides, with no silicide or aluminide among them. They were listed beforehand, but the model was then changed after runs on closely related cycles, and a few weren't calculated. In rev-vdW-DF2 it grew the metal in 13 of 15 that did (7 if every adsorbate crowds every other, and 4 in RPBE), though two of those were only a Cu precursor's own decomposition. The count stayed at 13 until more of nitrogen's steps were added, which made it 14, but that came after these results had been seen, so the gain is no test. It grew the metal in just 2 of 12 more that had been set aside as poorer tests. It grew a conducting nitride in 2 of 10 that did, and only from 450 °C. Of 28 that gave an oxide, another nitride or nothing, it wrongly grew the conductor in 11 (4 with that crowding), and nothing in 14. With O₂ or O₃ as the only co-reactant, all 12 processes of Co, Cu, Ni and W really gave oxides, but it gave the metal in 7. It was off by a mean 122 K (23% of the absolute temperature; +89 K with its sign) in 11 lowest reported temperatures of growth, most of all on the nitrides, against 79 K for guessing their median. In 11 temperatures of decomposition, many only bounds and none on Cu or Ni, it was off by 264 K (51%; +264 K), or 135 K (26%; +84 K) with graphite, against 66 K. Those figures count as 650 °C the 2 that didn't grow below that, and the 7 that didn't decompose (1 with graphite)."], "members": [{"member": "Al(C2H5)3", "note": "In rev-vdW-DF2 ScCl3's dose is over 10,000 times its vapour pressure at 50 to 350 °C, so it would probably just condense there. The model doesn't let it, so any growth there may be false. ", "rev-vdW-DF2": 0.0, "r²SCAN+rVV10": 0.0, "optB88-vdW": 0.0, "RPBE": 0.0}, {"member": "Al(CH3)2Cl and then H2", "note": "In rev-vdW-DF2 ScCl3's dose is over 10,000 times its vapour pressure at 50 to 350 °C, so it would probably just condense there. The model doesn't let it, so any growth there may be false. Growth counts as self-limited at 450 to 525 °C in rev-vdW-DF2, but may not be saturated, since at up to 100 K less the deposit rises steeply with a longer dose. Near or below the simulated amounts of C*, DFT's layers rebuild the face or react, so their saturation is unsure, and a real face may go on reacting.", "rev-vdW-DF2": 0.0, "r²SCAN+rVV10": 0.0, "optB88-vdW": 0.0, "RPBE": 0.0}, {"member": "Al(CH3)3", "note": "In rev-vdW-DF2 ScCl3's dose is over 10,000 times its vapour pressure at 50 to 350 °C, so it would probably just condense there. The model doesn't let it, so any growth there may be false.", "rev-vdW-DF2": 0.0, "r²SCAN+rVV10": 0.0, "optB88-vdW": 0.0, "RPBE": 0.0}, {"member": "Al(CH3)3 and then H2", "note": "In rev-vdW-DF2 ScCl3's dose is over 10,000 times its vapour pressure at 50 to 350 °C, so it would probably just condense there. The model doesn't let it, so any growth there may be false. Near or below the simulated amounts of C*, DFT's layers rebuild the face or react, so their saturation is unsure, and a real face may go on reacting.", "rev-vdW-DF2": 0.0, "r²SCAN+rVV10": 0.0, "optB88-vdW": 0.0, "RPBE": 0.0}, {"member": "Al(CH3CH(CH2)CH3)3", "note": "In rev-vdW-DF2 ScCl3's dose is over 10,000 times its vapour pressure at 50 to 350 °C, so it would probably just condense there. The model doesn't let it, so any growth there may be false.", "rev-vdW-DF2": 0.0, "r²SCAN+rVV10": 0.0, "optB88-vdW": 0.0, "RPBE": 0.0}, {"member": "Al(N(CH3)2)3 and then H2", "note": "In rev-vdW-DF2 ScCl3's dose is over 10,000 times its vapour pressure at 50 to 350 °C, so it would probably just condense there. The model doesn't let it, so any growth there may be false. Near or below the simulated amounts of C* and N*, DFT's layers rebuild the face or react, so their saturation is unsure, and a real face may go on reacting.", "rev-vdW-DF2": 0.0, "r²SCAN+rVV10": 0.0, "optB88-vdW": 0.0, "RPBE": 0.0}, {"member": "AlCl3 and then H2", "note": "In rev-vdW-DF2 ScCl3's dose is over 10,000 times its vapour pressure at 50 to 350 °C, so it would probably just condense there. The model doesn't let it, so any growth there may be false. In rev-vdW-DF2 at 325 to 400 °C a dose converts or removes nearly all of the main solid in the one layer within reach, so with a deeper reach it might go on. Near or below the simulated amounts of Cl*, DFT's layers rebuild the face or react, so their saturation is unsure, and a real face may go on reacting.", "rev-vdW-DF2": 0.0, "r²SCAN+rVV10": 0.0, "optB88-vdW": 0.0, "RPBE": 0.0}, {"member": "AlH(CH3)2", "note": "In rev-vdW-DF2 ScCl3's dose is over 10,000 times its vapour pressure at 50 to 350 °C, so it would probably just condense there. The model doesn't let it, so any growth there may be false.", "rev-vdW-DF2": 0.0, "r²SCAN+rVV10": 0.0, "optB88-vdW": 0.0, "RPBE": 0.0}, {"member": "AlH3(N(CH3)3)", "note": "In rev-vdW-DF2 ScCl3's dose is over 10,000 times its vapour pressure at 50 to 350 °C, so it would probably just condense there. The model doesn't let it, so any growth there may be false. Near or below the simulated amounts of N*, DFT's layers rebuild the face or react, so their saturation is unsure, and a real face may go on reacting.", "rev-vdW-DF2": 0.0, "r²SCAN+rVV10": 0.0, "optB88-vdW": 0.0, "RPBE": 0.0}, {"member": "AlI3 and then H2", "note": "ScI3 leaves as fast as its vapour pressure in the model allows at 250 to 300 °C in rev-vdW-DF2; 300 to 350 °C in r²SCAN+rVV10; 300 to 375 °C in optB88-vdW. That rate is an upper bound, and the pressure can be several powers of ten off, so any etching, onset or end of growth there is unsure. In rev-vdW-DF2 ScCl3's dose is over 10,000 times its vapour pressure at 50 to 350 °C, so it would probably just condense there. The model doesn't let it, so any growth there may be false. In rev-vdW-DF2 at 325 to 400 °C a dose converts or removes nearly all of the main solid in the one layer within reach, so with a deeper reach it might go on.", "rev-vdW-DF2": 0.0, "r²SCAN+rVV10": 0.0, "optB88-vdW": 0.0, "RPBE": 0.0}], "agreement": {"margin": 25.0, "all methods but RPBE": {"on_each_member's_sign": {"agree": 0, "disagree": 0, "too_close_to_tell": 10}, "on_each_pair's_order": {"agree": 0, "disagree": 0, "too_close_to_tell": 45}}, "all methods": {"on_each_member's_sign": {"agree": 0, "disagree": 0, "too_close_to_tell": 10}, "on_each_pair's_order": {"agree": 0, "disagree": 0, "too_close_to_tell": 45}}, "r²SCAN+rVV10 against rev-vdW-DF2": {"on_each_member's_sign": {"agree": 0, "disagree": 0, "too_close_to_tell": 10}, "on_each_pair's_order": {"agree": 0, "disagree": 0, "too_close_to_tell": 45}, "mean_difference": 0.0, "mean_absolute_difference_as_percent_of_the_mean_size": null, "mean_absolute_difference_in_changes_between_members_as_percent_of_their_mean_size": null}, "optB88-vdW against rev-vdW-DF2": {"on_each_member's_sign": {"agree": 0, "disagree": 0, "too_close_to_tell": 10}, "on_each_pair's_order": {"agree": 0, "disagree": 0, "too_close_to_tell": 45}, "mean_difference": 0.0, "mean_absolute_difference_as_percent_of_the_mean_size": null, "mean_absolute_difference_in_changes_between_members_as_percent_of_their_mean_size": null}, "RPBE against rev-vdW-DF2": {"on_each_member's_sign": {"agree": 0, "disagree": 0, "too_close_to_tell": 10}, "on_each_pair's_order": {"agree": 0, "disagree": 0, "too_close_to_tell": 45}, "mean_difference": 0.0, "mean_absolute_difference_as_percent_of_the_mean_size": null, "mean_absolute_difference_in_changes_between_members_as_percent_of_their_mean_size": null}}}]}